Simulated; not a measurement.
{"series": "Local modes of P on a site of Te paired with another defect, in zinc-blende CdTe", "what_changes": "the partner, with the pair's charge", "about": "These values are gathered from the members' own records, and the series may have further members that aren't given here. A pair of members is compared in the methods that have both. The methods disagree on it if two put it in opposite orders, each by more than any stated margin, and it's otherwise too close to tell if one is within that margin. Signs are counted likewise. A percentage is null where the mean size is within the margin. Agreement between methods doesn't show that they're right.", "quantities": [{"quantity": "the harmonic wavenumber of the highest local vibrational mode of the defect's light atoms and their neighbours, in cm⁻¹", "methods_and_checks": ["Plane-wave PAW DFT in VASP, by finite displacements, in cells of 64 to 224 sites. Each method relaxes the defect itself, on one fixed lattice. A mode counts as local only outside the host's phonon bands, so a defect with none may still vibrate faster than one whose mode lies in a gap between them. Another method's value is for the mode that is highest in r²SCAN, though it may not be that method's own highest. It's r²SCAN's value times their ratio, which may be from a smaller cell or fewer k-points. A small v is a vacancy. For modes of heavier atoms, r²SCAN passed a check against 45 measured lines in semiconductors, with none in an oxide. It found no mode for one. Its harmonic values of the rest were 2.0% off on average and 9% at worst, and its changes between defects in one host were 8% off, with the right sign in 269 of the 270 that were over 3%. HSE06 was about 2% off, and PBEsol and RPBE 3 to 4% too low."], "members": [{"member": "P_Te–v_Cd(-2)", "note": "In r²SCAN it lies 91% above the host's phonon bands. The light atom with the largest share is P (88%), which is nearest to Cd at 2.52 Å and Cd at 2.52 Å.", "r²SCAN": 302.0, "HSE06": 302.0, "PBEsol": 295.0, "RPBE": 298.0}, {"member": "P_Te–v_Te(+1)", "note": "In r²SCAN it lies 111% above the host's phonon bands. The light atom with the largest share is P (87%), which is nearest to Cd at 2.46 Å and Cd at 2.51 Å.", "r²SCAN": 335.0, "HSE06": 337.0, "PBEsol": 324.0, "RPBE": 332.0}, {"member": "Na_Cd–P_Te(-1)", "note": "In r²SCAN it lies 83% above the host's phonon bands. The light atom with the largest share is P (88%), which is nearest to Cd at 2.54 Å and Cd at 2.54 Å.", "r²SCAN": 290.0, "HSE06": 289.0, "PBEsol": 290.0, "RPBE": 294.0}, {"member": "P_Te–P_Te(+1)", "note": "In r²SCAN it lies 195% above the host's phonon bands. The light atom with the largest share is P (50%), which is nearest to P at 2.17 Å and Cd at 2.60 Å.", "r²SCAN": 467.0, "HSE06": 487.0, "PBEsol": 456.0, "RPBE": 454.0}, {"member": "P_Te–P_Te(+2)", "note": "In r²SCAN it lies 168% above the host's phonon bands. The light atom with the largest share is P (56%), which is nearest to P at 2.21 Å and Cd at 2.55 Å.", "r²SCAN": 425.0, "HSE06": 436.0, "PBEsol": 418.0, "RPBE": 423.0}, {"member": "Cl_Te–P_Te(0)", "note": "In r²SCAN it lies 106% above the host's phonon bands. The light atom with the largest share is P (87%), which is nearest to Cd at 2.47 Å and Cd at 2.51 Å.", "r²SCAN": 327.0, "HSE06": 329.0, "PBEsol": 317.0, "RPBE": 322.0}, {"member": "As_Te–P_Te(+1)", "note": "In r²SCAN it lies 127% above the host's phonon bands. The light atom with the largest share is P (76%), which is nearest to As at 2.31 Å and Cd at 2.56 Å.", "r²SCAN": 360.0, "HSE06": 362.0, "PBEsol": 351.0, "RPBE": 345.0}, {"member": "As_Te–P_Te(+2)", "note": "In r²SCAN it lies 107% above the host's phonon bands. The light atom with the largest share is P (72%), which is nearest to As at 2.34 Å and Cd at 2.51 Å.", "r²SCAN": 328.0, "HSE06": 339.0, "PBEsol": 324.0, "RPBE": 326.0}, {"member": "Ag_Cd–P_Te(+2)", "note": "In r²SCAN it lies 103% above the host's phonon bands. The light atom with the largest share is P (76%), which is nearest to Ag at 2.33 Å and Te at 2.58 Å. Its form may be metastable in r²SCAN.", "r²SCAN": 322.0, "HSE06": 322.0, "PBEsol": 327.0}, {"member": "Ag_Cd–P_Te(-1)", "note": "In r²SCAN it lies 77% above the host's phonon bands. The light atom with the largest share is P (87%), which is nearest to Ag at 2.52 Å and Cd at 2.52 Å. A small gap between its levels may soften it.", "r²SCAN": 280.0, "HSE06": 275.0, "PBEsol": 273.0, "RPBE": 282.0}, {"member": "In_Cd–P_Te(0)", "note": "In r²SCAN it lies 97% above the host's phonon bands. The light atom with the largest share is P (87%), which is nearest to In at 2.52 Å and Cd at 2.55 Å.", "r²SCAN": 311.0, "HSE06": 316.0, "PBEsol": 295.0, "RPBE": 308.0}], "agreement": {"margin": 10.0, "all methods": {"on_each_member's_sign": {"agree": 11, "disagree": 0}, "on_each_pair's_order": {"agree": 44, "disagree": 0, "too_close_to_tell": 11}}, "HSE06 against r²SCAN": {"on_each_member's_sign": {"agree": 11, "disagree": 0}, "on_each_pair's_order": {"agree": 47, "disagree": 0, "too_close_to_tell": 8}, "mean_difference": 4.27, "mean_absolute_difference_as_percent_of_the_mean_size": 1.6, "mean_absolute_difference_in_changes_between_members_as_percent_of_their_mean_size": 12.7}, "PBEsol against r²SCAN": {"on_each_member's_sign": {"agree": 11, "disagree": 0}, "on_each_pair's_order": {"agree": 45, "disagree": 0, "too_close_to_tell": 10}, "mean_difference": -7.0, "mean_absolute_difference_as_percent_of_the_mean_size": 2.3, "mean_absolute_difference_in_changes_between_members_as_percent_of_their_mean_size": 10.5}, "RPBE against r²SCAN": {"on_each_member's_sign": {"agree": 10, "disagree": 0}, "on_each_pair's_order": {"agree": 39, "disagree": 0, "too_close_to_tell": 6}, "mean_difference": -4.1, "mean_absolute_difference_as_percent_of_the_mean_size": 1.5, "mean_absolute_difference_in_changes_between_members_as_percent_of_their_mean_size": 9.9}}}]}